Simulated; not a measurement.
{"reaction": "Ta(CH3)2(NH2)Cl2 + NH3 → Ta(CH3)(NH2)2Cl2 + CH4", "what": "Protolysis in the gas: the NH2 of NH3 takes the place of CH3 on Ta, and that leaves with its H.", "about": "One reaction of two uncharged molecules in the gas. The first is a precursor for atomic layer or chemical vapour deposition, a fragment of one or the product of its earlier exchanges, and the other a co-reactant, etchant, by-product or radical that it may meet. Such reactions run where doses overlap, and are only analogues of those on a surface. The reaction was listed by rule, so the same pair may react faster in another way, and its molecules may never have been made. Each is taken as a monomer, though some, such as BH3 and many of Al's, dimerise. Formulas show which atoms are joined, and no multiple bonds.", "method": {"program": "PySCF 2.15.1, in Gaussian basis sets with density fitting. Elements beyond Kr have scalar-relativistic core potentials, and lighter ones no relativity.", "search": "The learned potential OrbMol-v2 searched each molecule's shapes, conformers and spins. It sought the path from random guesses with the bonds half made, and by drawing the free molecules together, and followed each saddle down on both sides. Isomers of one complex are taken to interconvert freely.", "structures": "The lowest few forms of each molecule and the lowest path's saddles were relaxed in ωB97X-D3(BJ), in def2-TZVP with def2-SVP on C and H. So were that path's intermediates, and the reactants' complex and the deepest one where the potential binds them by over 34 kJ/mol, in one whole spin. That functional also gave the harmonic vibrations (by finite differences), the dipoles, the Mayer bond orders and the Hirshfeld charges, whose free atoms are spherical, spin-restricted Hartree–Fock ones.", "energies": "Single points on those structures in def2-TZVPD, with no counterpoise correction. ωB97M-V is the main method, and each molecule has the spin that is lowest in it. Open shells are unrestricted, and so is a singlet saddle, pair's complex or molecule with a partly filled d shell, where ωB97X-D3(BJ) finds that lower. Those states were tested for stability only in that functional, from which the others start. The d⁰ molecules of Cr, Ru and Os were tested too, unless a doubt says otherwise, but are taken as open shells only where all four functionals prefer that by 8 kJ/mol or more, since exact exchange favours it. Other singlet molecules are restricted and untested. r²SCAN has no exact exchange, and usually puts barriers too low. Spin–orbit coupling is left out, but for the levels of free O, OH and halogen atoms, which are from separate first-order PBE0 runs in our DFT code.", "CCSD(T)": "On restricted Hartree–Fock orbitals with a frozen core, in def2-TZVPP, plus MP2's change on going to def2-QZVPP. It isn't extrapolated to a complete basis. Transition metals' outer s and p shells, and the d shells of Ga to Br and In to I, are correlated in these valence bases with no counterpoise correction, which overbinds their saddles and complexes (by up to 26 kJ/mol, or 39%, in a few tests in MP2).", "thermal_terms": "Ideal gases at 1 bar, of rigid rotors with unscaled harmonic vibrations, each in one conformer. The entropy of modes under about 100 cm⁻¹ is damped by Grimme's formula. All the methods share these terms.", "rates": "Transition-state theory from the free reactants over each saddle, with Eckart's tunnelling. That is in series with their meeting, as hard spheres 5 Å across, and with the products' parting, by detailed balance with such a meeting (or for a single product, with its falling apart at kT/h). They're forward rates, in the limit of high pressure, with any complex in a steady state. An error of 10 kJ/mol changes one eightfold at 300 °C. The shared entropies' error can be tenfold too, and isn't in the spread."}, "known_errors": ["Against measurements on small molecules, ωB97M-V missed three of our five marks. Its reaction enthalpies are off by 7 kJ/mol on average (8%) in 27 cases with no transition metal, which passed, and by 20 (24%) in 14 with one, which missed. Its 16 rates of abstraction are off threefold on average, which passed. Its 12 other rates are off twentyfold, and their changes between like cases by 106%, which missed. The worst are its only two of transition metals: Ti(NMe2)4 with NH3 is ten million times too slow, for no known reason, and Fe(CO)4 with H2, which changes spin, 20,000 times too fast. Its 20 activation energies are off by 7 kJ/mol (42%), which missed. In that order CCSD(T), which lacks that Ti case, is off by 6%, 16%, elevenfold, eightfold and 21%. Four more cases have no calculated rate. Nearly all the rates are of silanes and germanes, and none is of Mo, W, Ru, Rh or Ir, nor of an exchange between centres, a silylation, an addition to an oxo or a transfer of O.", "In 47 random cases with a rate, most of them small, a separate search from other random starts gave one over ten times higher in 1 (2%), by 300,000 times, and over ten times lower in 2.", "DFT refines only the potential's lowest saddle for a stage, unless that fails. "], "molecules": {"Ta(CH3)2(NH2)Cl2": {"spin": "singlet", "reacting_bonds": ["Ta–C 2.16 Å, order 1.08"], "charges_e": ["Ta +0.69"], "dipole_D": 0.99, "symmetry_number": 2}, "NH3": {"spin": "singlet", "reacting_bonds": ["H–N 1.01 Å, order 1.00"], "dipole_D": 1.7, "symmetry_number": 3}, "Ta(CH3)(NH2)2Cl2": {"spin": "singlet", "reacting_bonds": ["Ta–N 1.99 Å, order 1.21"], "charges_e": ["Ta +0.70"], "dipole_D": 0.95, "symmetry_number": 1}, "CH4": {"spin": "singlet", "reacting_bonds": ["H–C 1.10 Å, order 1.00"], "dipole_D": 0.0, "symmetry_number": 12}}, "reaction_enthalpy_at_298_K_kJ_mol": {"ωB97M-V": -106.5, "PW6B95-D3(BJ)": -107.2, "PBE0-D3(BJ)": -102.1, "r²SCAN-D4": -107.9, "CCSD(T)": -109.5, "range": "7.4 kJ/mol, 7% of their mean size", "signs": "agree"}, "of_which_zero_point_kJ_mol": 3.0, "reaction_entropy_at_298_K_J_mol_K": -13.7, "ωB97M-V_reaction_free_energy_at_1_bar_kJ_mol": {"100 °C": -101.7, "200 °C": -100.8, "300 °C": -100.0, "400 °C": -99.2}, "paths": [{"whole_spin": "singlet", "tries": 176, "path": "The lowest found. A lower one may exist.", "stages": [{"saddle_between": "the reactants' complex and the products' complex, by descents on the potential, whose saddle is like this one", "imaginary_mode_cm-1": "1408i", "enthalpy_over_the_free_reactants_at_298_K_kJ_mol": {"ωB97M-V": 52.5, "PW6B95-D3(BJ)": 53.4, "PBE0-D3(BJ)": 44.3, "r²SCAN-D4": 40.8, "CCSD(T)": 49.3, "range": "12.6 kJ/mol, 26% of their mean size", "signs": "agree"}, "of_which_zero_point_kJ_mol": 2.4, "entropy_at_298_K_J_mol_K": -168.0, "parting": ["Ta–C 2.49 Å, order 0.53", "H–N 1.31 Å, order 0.40"], "forming": ["Ta–N 2.17 Å, order 0.70", "H–C 1.41 Å, order 0.45"], "other_bonds_between_the_two": ["Ta–H 2.09 Å, order 0.15"], "charge_on_the_first_reactants_atoms_e": -0.04, "structure_Å": "Ta 0.00 0.00 0.00; C 0.78 -2.21 -0.85; H 1.61 -2.55 -1.48; H -0.14 -2.70 -1.20; H 1.02 -2.58 0.16; C -1.12 -1.40 1.21; H -0.46 -1.73 2.04; H -1.99 -0.89 1.66; H -1.48 -2.30 0.68; Cl -1.88 0.29 -1.35; Cl 2.10 0.07 1.04; N -0.41 1.62 1.03; H 0.17 2.03 1.75; H -1.29 2.11 0.95; N 1.07 0.26 -1.87; H 2.00 0.67 -1.85; H 1.05 -1.00 -1.50; H 0.58 0.45 -2.73"}], "lowest_complexes_found": [{"what": "the reactants' complex", "enthalpy_over_the_free_reactants_at_298_K_kJ_mol": {"ωB97M-V": -67.3, "PW6B95-D3(BJ)": -61.5, "PBE0-D3(BJ)": -62.8, "r²SCAN-D4": -61.9, "range": "5.8 kJ/mol, 9% of their mean size", "signs": "agree"}, "entropy_at_298_K_J_mol_K": -162.2, "parting": ["Ta–C 2.20 Å, order 1.03", "H–N 1.01 Å, order 0.96"], "forming": ["Ta–N 2.38 Å, order 0.39", "H–C 2.61 Å, order 0.00"], "charge_on_the_first_reactants_atoms_e": -0.26}]}], "rates": {"°C": [100, 200, 300, 400], "log10_rate_constant_cm3_per_molecule_and_s": {"ωB97M-V": [-21.8, -20.3, -19.2, -18.3], "PW6B95-D3(BJ)": [-21.9, -20.4, -19.2, -18.4], "PBE0-D3(BJ)": [-20.7, -19.4, -18.4, -17.7], "r²SCAN-D4": [-20.2, -19.0, -18.1, -17.4], "CCSD(T)": [-21.4, -19.9, -18.9, -18.1], "range": [1.7, 1.4, 1.1, 1.0]}, "ωB97M-V_log10_chance_per_collision": [-12.6, -11.1, -10.0, -9.2], "ωB97M-V_limited_at_300_°C_by": "a saddle", "ωB97M-V_tunnelling_factor_at_the_highest_saddle": [4.5, 2.4, 1.8, 1.5]}, "run_times": ["search over shapes, conformers and spins, with the learned potential OrbMol-v2, 4 runs (4 to 14 atoms): 9 to 47 s each on 4 vCPUs (AMD EPYC, Intel Xeon).", "ωB97X-D3(BJ) relaxations and vibrations, and single points in four functionals, in PySCF, 2 runs (13 to 14 atoms): 641 to 1,042 s each on 8 vCPUs (AMD EPYC, Intel Xeon).", "ωB97X-D3(BJ) relaxations and vibrations, and single points in four functionals, in PySCF, 2 runs (4 to 5 atoms): 15 to 16 s each on 4 vCPUs (AMD EPYC).", "search for a reaction's path, with the learned potential OrbMol-v2, 2 runs (18 atoms): 483 to 732 s each on 16 vCPUs (AMD EPYC).", "ωB97X-D3(BJ) saddle search and vibrations, and single points in four functionals, in PySCF (18 atoms): 1,263 s on 8 vCPUs (AMD EPYC).", "ωB97X-D3(BJ) relaxation of a complex, its vibrations, and single points in four functionals, in PySCF (18 atoms): 1,325 s on 8 vCPUs (AMD EPYC).", "CCSD(T) in a triple-zeta basis, and MP2 in that and a quadruple-zeta one, in PySCF (18 atoms): 4,336 s on 32 vCPUs (Intel Xeon).", "CCSD(T) in a triple-zeta basis, and MP2 in that and a quadruple-zeta one, in PySCF, 2 runs (13 to 14 atoms): 1,845 to 2,235 s each on 16 vCPUs (AMD EPYC, Intel Xeon).", "CCSD(T) in a triple-zeta basis, and MP2 in that and a quadruple-zeta one, in PySCF, 2 runs (4 to 5 atoms): 7 to 8 s each on 4 vCPUs (AMD EPYC)."]}